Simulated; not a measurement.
{"reaction": "HfI4 + CH3 → HfI3 + CH3I", "what": "Abstraction in the gas: CH3 takes I from Hf.", "about": "One reaction of two uncharged molecules in the gas. The first is a precursor for atomic layer or chemical vapour deposition, a fragment of one or the product of its earlier exchanges, and the other a co-reactant, etchant, by-product or radical that it may meet. Such reactions run where doses overlap, and are only analogues of those on a surface. The reaction was listed by rule, so the same pair may react faster in another way, and its molecules may never have been made. Each is taken as a monomer, though some, such as BH3 and many of Al's, dimerise. Formulas show which atoms are joined, and no multiple bonds.", "method": {"program": "PySCF 2.15.1, in Gaussian basis sets with density fitting. Elements beyond Kr have scalar-relativistic core potentials, and lighter ones no relativity.", "search": "The learned potential OrbMol-v2 searched each molecule's shapes, conformers and spins. It sought the path from random guesses with the bonds half made, and by drawing the free molecules together, and followed each saddle down on both sides. Isomers of one complex are taken to interconvert freely.", "structures": "The lowest few forms of each molecule and the lowest path's saddles were relaxed in ωB97X-D3(BJ), in def2-TZVP with def2-SVP on C and H. So were that path's intermediates, and the reactants' complex and the deepest one where the potential binds them by over 34 kJ/mol, in one whole spin. That functional also gave the harmonic vibrations (by finite differences), the dipoles, the Mayer bond orders and the Hirshfeld charges, whose free atoms are spherical, spin-restricted Hartree–Fock ones.", "energies": "Single points on those structures in def2-TZVPD, with no counterpoise correction. ωB97M-V is the main method, and each molecule has the spin that is lowest in it. Open shells are unrestricted, and so is a singlet saddle, pair's complex or molecule with a partly filled d shell, where ωB97X-D3(BJ) finds that lower. Those states were tested for stability only in that functional, from which the others start. The d⁰ molecules of Cr, Ru and Os were tested too, unless a doubt says otherwise, but are taken as open shells only where all four functionals prefer that by 8 kJ/mol or more, since exact exchange favours it. Other singlet molecules are restricted and untested. r²SCAN has no exact exchange, and usually puts barriers too low. Spin–orbit coupling is left out, but for the levels of free O, OH and halogen atoms, which are from separate first-order PBE0 runs in our DFT code.", "CCSD(T)": "On restricted Hartree–Fock orbitals with a frozen core, in def2-TZVPP, plus MP2's change on going to def2-QZVPP. It isn't extrapolated to a complete basis. Transition metals' outer s and p shells, and the d shells of Ga to Br and In to I, are correlated in these valence bases with no counterpoise correction, which overbinds their saddles and complexes (by up to 26 kJ/mol, or 39%, in a few tests in MP2).", "thermal_terms": "Ideal gases at 1 bar, of rigid rotors with unscaled harmonic vibrations, each in one conformer. The entropy of modes under about 100 cm⁻¹ is damped by Grimme's formula. All the methods share these terms.", "rates": "Transition-state theory from the free reactants over each saddle, with Eckart's tunnelling. That is in series with their meeting, as hard spheres 5 Å across, and with the products' parting, by detailed balance with such a meeting (or for a single product, with its falling apart at kT/h). They're forward rates, in the limit of high pressure, with any complex in a steady state. An error of 10 kJ/mol changes one eightfold at 300 °C. The shared entropies' error can be tenfold too, and isn't in the spread."}, "known_errors": ["Against measurements on small molecules, ωB97M-V missed three of our five marks. Its reaction enthalpies are off by 7 kJ/mol on average (8%) in 27 cases with no transition metal, which passed, and by 20 (24%) in 14 with one, which missed. Its 16 rates of abstraction are off threefold on average, which passed. Its 12 other rates are off twentyfold, and their changes between like cases by 106%, which missed. The worst are its only two of transition metals: Ti(NMe2)4 with NH3 is ten million times too slow, for no known reason, and Fe(CO)4 with H2, which changes spin, 20,000 times too fast. Its 20 activation energies are off by 7 kJ/mol (42%), which missed. In that order CCSD(T), which lacks that Ti case, is off by 6%, 16%, elevenfold, eightfold and 21%. Four more cases have no calculated rate. Nearly all the rates are of silanes and germanes, and none is of Mo, W, Ru, Rh or Ir, nor of an exchange between centres, a silylation, an addition to an oxo or a transfer of O.", "In 47 random cases with a rate, most of them small, a separate search from other random starts gave one over ten times higher in 1 (2%), by 300,000 times, and over ten times lower in 2.", "DFT refines only the potential's lowest saddle for a stage, unless that fails. "], "molecules": {"HfI4": {"spin": "singlet", "reacting_bonds": ["Hf–I 2.64 Å, order 1.26"], "charges_e": ["Hf +0.39"], "dipole_D": 0.0, "symmetry_number": 12}, "CH3": {"spin": "doublet", "dipole_D": 0.0, "symmetry_number": 6}, "HfI3": {"spin": "doublet", "charges_e": ["Hf +0.37"], "dipole_D": 0.01, "symmetry_number": 6}, "CH3I": {"spin": "singlet", "reacting_bonds": ["C–I 2.12 Å, order 1.05"], "charges_e": ["C -0.12"], "dipole_D": 1.64, "symmetry_number": 3}}, "reaction_enthalpy_at_298_K_kJ_mol": {"ωB97M-V": 104.9, "PW6B95-D3(BJ)": 116.3, "PBE0-D3(BJ)": 114.9, "r²SCAN-D4": 126.5, "CCSD(T)": 121.9, "range": "21.6 kJ/mol, 18% of their mean size", "signs": "agree"}, "of_which_zero_point_kJ_mol": 16.7, "reaction_entropy_at_298_K_J_mol_K": 27.7, "ωB97M-V_reaction_free_energy_at_1_bar_kJ_mol": {"100 °C": 94.1, "200 °C": 90.9, "300 °C": 87.9, "400 °C": 85.0}, "paths": [{"whole_spin": "doublet", "tries": 192, "path": "The lowest found. A lower one may exist.", "stages": [{"saddle_between": "the reactants' complex and an intermediate with both the old and the new bonds, by descents in DFT", "imaginary_mode_cm-1": "227i", "enthalpy_over_the_free_reactants_at_298_K_kJ_mol": {"ωB97M-V": 58.2, "PW6B95-D3(BJ)": 45.4, "PBE0-D3(BJ)": 41.3, "r²SCAN-D4": 50.3, "range": "16.9 kJ/mol, 35% of their mean size", "signs": "agree"}, "of_which_zero_point_kJ_mol": 13.1, "entropy_at_298_K_J_mol_K": -112.4, "parting": ["Hf–I 2.66 Å, order 1.13"], "forming": ["C–I 2.31 Å, order 0.70"], "charge_on_the_first_reactants_atoms_e": -0.02, "spin_on_them": 0.64, "structure_Å": "Hf 0.00 0.00 0.00; I -0.69 -1.35 2.18; I 0.57 2.53 0.58; I 2.21 -1.35 -0.66; I -1.87 -0.23 -1.87; C 0.66 -3.15 2.71; H 0.00 -4.02 2.70; H 1.41 -3.16 1.92; H 1.07 -2.92 3.70"}], "lowest_complexes_found": [{"what": "the reactants' complex", "enthalpy_over_the_free_reactants_at_298_K_kJ_mol": {"ωB97M-V": -15.6, "PW6B95-D3(BJ)": -21.0, "PBE0-D3(BJ)": -17.5, "r²SCAN-D4": -11.9, "range": "9.1 kJ/mol, 55% of their mean size", "signs": "agree"}, "entropy_at_298_K_J_mol_K": -121.7, "parting": ["Hf–I 2.66 Å, order 1.22"], "forming": ["C–I 3.53 Å, order 0.00"], "other_bonds_between_the_two": ["Hf–C 2.92 Å, order 0.29"], "charge_on_the_first_reactants_atoms_e": -0.09, "spin_on_them": 0.21}]}], "rates": {"°C": [100, 200, 300, 400], "log10_rate_constant_cm3_per_molecule_and_s": {"ωB97M-V": [-22.9, -19.7, -17.9, -16.8], "PW6B95-D3(BJ)": [-24.5, -20.9, -18.7, -17.1], "PBE0-D3(BJ)": [-24.3, -20.8, -18.5, -16.9], "r²SCAN-D4": [-25.9, -22.1, -19.6, -17.8], "range": [3.0, 2.4, 1.7, 1.0]}, "ωB97M-V_log10_chance_per_collision": [-13.6, -10.5, -8.7, -7.7], "ωB97M-V_limited_at_300_°C_by": "the products' parting, so this is only a ceiling, and the need to line up can make the real rate far lower", "ωB97M-V_tunnelling_factor_at_the_highest_saddle": [1.0, 1.0, 1.0, 1.0]}, "doubts": ["An open 5d shell has strong spin–orbit coupling, which is left out, and can move these energies by tens of kJ/mol.", "Some of these results are doubtful; see the notes after them."], "notes_on_the_results": {"doubts": ["In DFT the doublet path stops at an intermediate, and the rest of the way wasn't followed, so a higher saddle may have been missed."]}, "run_times": ["search over shapes, conformers and spins, with the learned potential OrbMol-v2, 4 runs (4 to 5 atoms): 10 to 14 s each on 4 vCPUs (AMD EPYC, Intel Xeon).", "ωB97X-D3(BJ) relaxations and vibrations, and single points in four functionals, in PySCF (5 atoms): 308 s on 8 vCPUs (AMD EPYC).", "ωB97X-D3(BJ) relaxations and vibrations, and single points in four functionals, in PySCF, 2 runs (4 to 5 atoms): 17 to 64 s each on 4 vCPUs (AMD EPYC).", "ωB97X-D3(BJ) relaxations and vibrations, and single points in four functionals, in PySCF (4 atoms): 562 s on 16 vCPUs (Intel Xeon).", "search for a reaction's path, with the learned potential OrbMol-v2, 2 runs (9 atoms): 106 to 316 s each on 16 vCPUs (AMD EPYC).", "ωB97X-D3(BJ) saddle search and vibrations, and single points in four functionals, in PySCF (9 atoms): 4,550 s on 8 vCPUs (AMD EPYC).", "ωB97X-D3(BJ) relaxation of a complex, its vibrations, and single points in four functionals, in PySCF (9 atoms): 1,733 s on 8 vCPUs (Intel Xeon).", "CCSD(T) in a triple-zeta basis, and MP2 in that and a quadruple-zeta one, in PySCF, 2 runs (4 to 5 atoms): 1,367 to 2,477 s each on 16 vCPUs (AMD EPYC, Intel Xeon).", "CCSD(T) in a triple-zeta basis, and MP2 in that and a quadruple-zeta one, in PySCF, 2 runs (4 to 5 atoms): 11 to 54 s each on 4 vCPUs (AMD EPYC)."]}